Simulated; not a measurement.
{"formula": "Ba3Ge6O9N4", "space_group": "P3", "property": "dielectric response", "method": {"name": "r²SCAN perturbation theory, at 0 K", "program": "dft", "known_error": "In our tests against measurements, in r²SCAN, electronic permittivities of main-group and closed-shell compounds were typically 4% too high (65 crystals), and static ones under 20 were 4% off (85, mostly measured at room temperature)."}, "notes": ["The indices and the reflectance, at normal incidence, hold well below the gap and above the vibrations, and the polarisability is by Clausius and Mossotti's relation. A single permittivity is a mean over directions, and the single index and the reflectance follow from the mean electronic permittivity. The principal indices are listed lowest first, and the birefringence is their spread.", "Tensors have x along a and y in the plane of a and b, and a Born tensor is that of the atom at its site's listed position, with a row for each direction of the field. An element's sites are numbered in the structure's order.", "The listed frequencies are harmonic, at Γ and transverse, with each degenerate set given once. Stability away from Γ wasn't calculated.", "The static permittivity is for a cell that keeps its shape, so it leaves out any part from a piezoelectric strain.", "The remaining notes are on the crystal's structure and ground state.", "The gap in r²SCAN is typically 20 to 30% too narrow, by our tests."], "values": {"static_permittivity": 10.7, "electronic_permittivity": 3.46, "ionic_permittivity": 7.24, "refractive_index": 1.86, "principal_refractive_indices": [1.838, 1.871, 1.871], "birefringence": 0.034, "reflectance_below_the_gap": 0.09, "electronic_polarisability_Å3_per_formula_unit": 36.9, "static_permittivity_tensor": [[11.2, 0, 0], [0, 11.2, 0], [0, 0, 9.71]], "electronic_permittivity_tensor": [[3.5, 0, 0], [0, 3.5, 0], [0, 0, 3.38]], "born_charges_e": [{"site": "Ba1", "mean": 2.66, "tensor": [[2.58, -0.08, 0], [0.08, 2.58, 0], [0, 0, 2.8]]}, {"site": "Ba2", "mean": 2.81, "tensor": [[2.87, 0.11, 0], [-0.11, 2.87, 0], [0, 0, 2.7]]}, {"site": "Ba3", "mean": 2.69, "tensor": [[2.76, -0.02, 0], [0.02, 2.76, 0], [0, 0, 2.55]]}, {"site": "Ge1", "mean": 3.16, "tensor": [[2.9, -0.07, -0.21], [0.29, 3.7, -0.23], [0.09, -0.01, 2.87]]}, {"site": "Ge2", "mean": 3.09, "tensor": [[3.48, 0.22, 0.18], [-0.13, 2.88, -0.08], [-0.16, -0.29, 2.92]]}, {"site": "O1", "mean": -1.93, "tensor": [[-1.74, 0.01, -0.31], [0.05, -1.7, -0.17], [-0.39, -0.09, -2.34]]}, {"site": "O2", "mean": -1.99, "tensor": [[-2.7, 0.43, 0.79], [0.48, -1.68, -0.05], [0.63, -0.04, -1.59]]}, {"site": "O3", "mean": -1.99, "tensor": [[-1.91, -0.15, 0.12], [-0.2, -1.74, 0.11], [0.15, 0.08, -2.31]]}, {"site": "N1", "mean": -2.29, "tensor": [[-2.66, 0.11, 0], [-0.11, -2.66, 0], [0, 0, -1.56]]}, {"site": "N2", "mean": -2.3, "tensor": [[-2.48, -0.18, -0.65], [-0.15, -2.72, -0.14], [-0.48, -0.07, -1.71]]}], "infrared_active_frequencies_cm-1": [64, 66, 80, 95, 101, 111, 112, 128, 136, 159, 172, 180, 198, 210, 223, 238, 242, 259, 277, 277, 291, 295, 306, 328, 330, 360, 396, 398, 426, 524, 561, 735, 754, 766, 771, 786, 795, 805, 827, 847, 871, 874], "permittivity_that_each_adds": [1.47, 0.12, 0.11, 0.15, 0.23, 1.4, 0.42, 0.16, 0.01, 0.0, 0.03, 0.0, 0.0, 0.44, 0.02, 0.0, 0.01, 0.1, 0.0, 0.73, 0.02, 0.31, 0.01, 0.01, 0.39, 0.08, 0.0, 0.02, 0.06, 0.1, 0.02, 0.41, 0.25, 0.03, 0.01, 0.08, 0.0, 0.0, 0.0, 0.0, 0.01, 0.02], "other_optical_frequencies_cm-1": [], "highest_polar_longitudinal_frequency_cm-1": 892}, "structure": {"cell": {"a": 7.54, "c": 6.974}, "sites": [["Ba", "1a", 0, 0, 0], ["Ba", "1b", "1/3", "2/3", 0.1364], ["Ba", "1c", "2/3", "1/3", 0.1728], ["Ge", "3d", 0.037, 0.7818, 0.4745], ["Ge", "3d", 0.4456, 0.0672, 0.6996], ["O", "3d", 0.0043, 0.3745, 0.9327], ["O", "3d", 0.1165, 0.42, 0.5178], ["O", "3d", 0.2935, 0.2886, 0.2378], ["N", "1a", 0, 0, 0.5334], ["N", "3d", 0.4197, 0.2936, 0.6432]], "relaxed_in": "r²SCAN", "starting_structure": "a guess, made by putting other elements into another crystal's structure, and relaxing or resizing it with learned potentials"}, "ground_state": {"method": "r²SCAN", "program": "dft", "energy_above_hull_meV_per_atom": 1, "magnetic_order": "none"}, "notes_on_the_results": {"notes": ["Of the 7.24 that the ions add to the mean permittivity, 1.47 comes from the vibration at 64 cm⁻¹ (kinetic energy 46% Ba, 27% Ge, 16% N and 12% O), 1.40 from that at 111 cm⁻¹ (62% Ba, 21% Ge and 10% O) and 0.73 from that at 277 cm⁻¹ (67% O and 30% Ge). The polar vibrations' mean frequency, weighted by what each adds and taken over inverse squares, is 107 cm⁻¹.", "The lowest optical vibration's kinetic energy is 46% Ba, 27% Ge, 16% N and 12% O, and the highest one's 88% N."]}, "run_times": {"this_property": ["r²SCAN DFPT Γ-point phonons, permittivity and Born charges with their ground state (22 atoms, 36 k-points, further k-points of its own for the field's response): 44 s on 16 vCPUs (AMD EPYC)."]}}